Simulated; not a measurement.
{"series": "Adsorption of SiMe2(NMe2)2 on hydroxylated HfO₂", "what_changes": "its form and face", "about": "These values are gathered from the members' own records, and the series may have further members that aren't given here. A pair of members is compared in the methods that have both. The methods disagree on it if two put it in opposite orders, each by more than any stated margin, and it's otherwise too close to tell if one is within that margin. Signs are counted likewise. A percentage is null where the mean size is within the margin. Agreement between methods doesn't show that they're right.", "quantities": [{"quantity": "adsorption energy, in eV", "methods_and_checks": ["Plane-wave PAW DFT, with one adsorbate in a periodic slab's cell. A learned potential proposed the poses, r²SCAN+rVV10 relaxed the best, and the other functionals took its lowest structure, which they relaxed again on metals and left as it was elsewhere, so another form may be lower in them. Each value is for the lowest structure found in which the adsorbate stays whole, counted from the clean slab and the free adsorbate, and is negative for binding. A member that reacted in every start, or in effect in its lowest structure, is missing. Reactions weren't searched for and no barrier was calculated, so a member with no remark on a lower product may be only metastable too. Members can also differ in their cell, as each one's coverage shows, and unlike surfaces in their slab's thickness and in how fully they're ended."], "members": [{"member": "hydroxylated monoclinic HfO₂(-111), with 2.3 terminal OH and 2.3 bridging OH per nm²", "note": "0.8 per nm²; N bonded to the surface's Hf at 2.63 Å, hydrogen-bonded; its class is unchecked against measurements", "r²SCAN+rVV10": -1.4, "rev-vdW-DF2": -1.1, "RPBE-D3": -1.21, "HSE06-D3": -1.46, "ωB97M-V": -1.49}, {"member": "hydroxylated monoclinic HfO₂(001), with 7.6 bridging OH per nm²", "note": "0.9 per nm²; hydrogen-bonded; its class is unchecked against measurements", "r²SCAN+rVV10": -1.07, "rev-vdW-DF2": -0.91, "RPBE-D3": -1.06, "HSE06-D3": -1.17, "ωB97M-V": -1.09}, {"member": "amorphous HfO₂ with 6.7 OH per nm²", "note": "0.8 per nm²; N bonded to the surface's Hf at 2.66 Å, reaching below the outermost atoms; its class is unchecked against measurements", "r²SCAN+rVV10": -1.23, "rev-vdW-DF2": -0.93, "RPBE-D3": -1.13, "HSE06-D3": -1.34, "ωB97M-V": -1.37}], "agreement": {"margin": 0.05, "all methods": {"on_each_member's_sign": {"agree": 3, "disagree": 0}, "on_each_pair's_order": {"agree": 2, "disagree": 0, "too_close_to_tell": 1}}, "rev-vdW-DF2 against r²SCAN+rVV10": {"on_each_member's_sign": {"agree": 3, "disagree": 0}, "on_each_pair's_order": {"agree": 2, "disagree": 0, "too_close_to_tell": 1}, "mean_difference": 0.253, "mean_absolute_difference_as_percent_of_the_mean_size": 20.5, "mean_absolute_difference_in_changes_between_members_as_percent_of_their_mean_size": 42.4}, "RPBE-D3 against r²SCAN+rVV10": {"on_each_member's_sign": {"agree": 3, "disagree": 0}, "on_each_pair's_order": {"agree": 3, "disagree": 0}, "mean_difference": 0.1, "mean_absolute_difference_as_percent_of_the_mean_size": 8.1, "mean_absolute_difference_in_changes_between_members_as_percent_of_their_mean_size": 54.5}, "HSE06-D3 against r²SCAN+rVV10": {"on_each_member's_sign": {"agree": 3, "disagree": 0}, "on_each_pair's_order": {"agree": 3, "disagree": 0}, "mean_difference": -0.09, "mean_absolute_difference_as_percent_of_the_mean_size": 7.3, "mean_absolute_difference_in_changes_between_members_as_percent_of_their_mean_size": 15.2}, "ωB97M-V against r²SCAN+rVV10": {"on_each_member's_sign": {"agree": 3, "disagree": 0}, "on_each_pair's_order": {"agree": 3, "disagree": 0}, "mean_difference": -0.0833, "mean_absolute_difference_as_percent_of_the_mean_size": 6.8, "mean_absolute_difference_in_changes_between_members_as_percent_of_their_mean_size": 36.4}}}]}